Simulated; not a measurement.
{"formula": "GaCr5S8", "space_group": "Cm", "property": "orbital make-up of the electronic states", "method": {"name": "r²SCAN, with Löwdin's projections of the states", "program": "our DFT code", "known_error": "In our tests on 61 crystals, our DFT code and VASP agreed within 0.05 eV on a centre and 1 point on a share nine times in ten, but another choice of orbitals often changes a share by 10 to 60% of itself, and typically moves a centre by 0.1 eV, or by 0.3 for an early metal's d and 0.7 for a metal's p."}, "notes": ["Our DFT code projects the states on free atoms' orbitals, made orthogonal by Löwdin's method, and our own script averages over energy, so counts and shares are approximate.", "A shell's centre is the mean energy of the middle 80% of its filled states, over all its element's atoms, and its marks are the means around their 10% and 90% points. Its count includes its share of the bonds, so a formally empty shell has one too.", "Energies are from the valence-band top, and states are counted down to −17 eV. A shell may have gaps between its marks, so its centre is a mean and needn't be a level. Weight in a distant band can pull a mark far out, and the centre too.", "The shares of the highest filled and the lowest empty state are means over any states that are degenerate with them. Those within 0.3 eV can differ, since a flatter band nearby can outweigh that state.", "The rest of the states lies in shells that aren't named, such as most elements' outer s, or in no orbital, as between the atoms. Most metals' empty p shells aren't projected on, so their neighbours' counts and shares take in part of that weight.", "The remaining notes are on the crystal's structure and ground state.", "r²SCAN can choose the wrong magnetic order, or give one to a crystal that really has none."], "caution": "The crystal's structure or ground state is in some doubt; see the notes after the results.", "values": {"filled_shells": {"Ga 4s": {"electrons_per_atom": 1.8, "centre_eV": -3.78, "lower_mark_eV": -6.1, "upper_mark_eV": -1.2}, "Ga 4p": {"electrons_per_atom": 0.9, "centre_eV": null, "lower_mark_eV": null, "upper_mark_eV": -1.0}, "Cr 3d": {"electrons_per_atom": 4.7, "centre_eV": -2.27, "lower_mark_eV": -5.6, "upper_mark_eV": -0.7}, "S 3p": {"electrons_per_atom": 4.6, "centre_eV": -3.1, "lower_mark_eV": -5.3, "upper_mark_eV": -0.9}}, "shares_within_0.3_eV_of_the_valence_band_top_percent": {"S 3p": 60, "Cr 3d": 34, "Ga 4s": 2, "Ga 4p": 1, "the rest": 3}, "shares_within_0.3_eV_of_the_conduction_band_bottom_percent": {"Cr 3d": 64, "S 3p": 20, "Ga 4p": 6, "the rest": 9}, "shares_of_the_highest_filled_state_percent": {"S 3p": 59, "Cr 3d": 35, "Ga 4s": 3, "Ga 4p": 1, "the rest": 3}, "shares_of_the_lowest_empty_state_percent": {"Cr 3d": 64, "S 3p": 22, "Ga 4p": 5, "the rest": 8}}, "structure": {"cell": {"a": 17.954, "b": 3.462, "c": 8.618, "beta": 104.85}, "sites": [["Ga", "2a", 0, 0, 0], ["Cr", "2a", 0.115, 0, 0.4338], ["Cr", "2a", 0.1575, 0, 0.7844], ["Cr", "2a", 0.4505, 0, 0.4524], ["Cr", "2a", 0.7489, 0, 0.1205], ["Cr", "2a", 0.8, 0, 0.4783], ["S", "2a", 0.0287, 0, 0.6006], ["S", "2a", 0.2178, 0, 0.3006], ["S", "2a", 0.2798, 0, -0.0369], ["S", "2a", 0.3701, 0, 0.6326], ["S", "2a", 0.5406, 0, 0.2807], ["S", "2a", 0.6233, 0, 0.9429], ["S", "2a", 0.6938, 0, 0.6114], ["S", "2a", 0.8784, 0, 0.2949]], "relaxed_in": "r²SCAN", "starting_structure": "a guess, made by putting other elements into another crystal's structure, and relaxing or resizing it with learned potentials"}, "ground_state": {"method": "r²SCAN", "program": "our DFT code", "energy_above_hull_meV_per_atom": 63, "magnetic_order": "antiferromagnetic"}, "notes_on_the_results": {"notes": ["Part of Ga 4p lies far down, among the s bands, which pull its lower mark down to −13.0 eV, and can pull its centre too, which comes out at −4.79 eV, so neither is given as a value.", "The remaining notes are on the crystal's structure and ground state.", "The crystal's relaxation moved far from the starting structure.", "The crystal lies 63 meV per atom above another structure of this formula, one built by analogy with a form of CuGaCr₄S₈, in space group F-43m.", "Against the structure on which the magnetic orders were first compared, the lowest one's relaxation strains the crystal by up to 1.2% and shifts atoms by up to 0.10 Å.", "Without a U, the gap in r²SCAN of a compound with moments on an open d shell can be several times too narrow."]}, "run_times": {"this_property": ["Our DFT code, r²SCAN single point with density of states (28 atoms, 192 k-points, 1,024-point k-mesh for the density of states, spin-polarised): 15 min on 16 vCPUs (AMD EPYC)."]}}